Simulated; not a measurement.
{"series": "Thermal ALD on RuAl(100) with Al(CH3)3 and then H2", "what_changes": "the metal's precursor", "about": "These values are gathered from the members' own records, and the series may have further members that aren't given here. A pair of members is compared in the methods that have both. The methods disagree on it if two put it in opposite orders, each by more than any stated margin, and it's otherwise too close to tell if one is within that margin. Signs are counted likewise. A percentage is null where the mean size is within the margin. Agreement between methods doesn't show that they're right.", "quantities": [{"quantity": "the lowest temperature at which the film grows, limited or not, in K", "methods_and_checks": ["Our own mean-field simulations of thermal ALD on one face of the film, every 25 °C from 50 to 650 °C, with rate constants from plane-wave DFT: rev-vdW-DF2's structures and vibrations, and each functional's single points. Doses are 10 Pa of the precursor for 2 s and 100 Pa of each co-reactant for 10 s. optB88-vdW is close kin to rev-vdW-DF2, and RPBE has no dispersion, which can give a molecule a false barrier to landing. The model has only the film's own surface and buries free carbon only where a quantity says so, so it can miss the decomposition that ends a real window. It assumes that by-products never return, so that an uphill cycle can run, that a dose of Si or B limits itself, and that just one layer of a compound film can react in a cycle, and mixes freely. It also assumes that H and a co-reactant's own species don't crowd the precursor's, though in DFT's layers they do. Many windows rest on that, so a note gives rev-vdW-DF2's value with shared crowding where it differs. Each cycle has its own list of steps, whose choice can change a carbon-bearing precursor's growth hundreds of times, and decide whether there is any. A full layer can jam, since a step's products need their whole size in it, which can give a false lack of growth. Growth can be very sensitive to those sizes: making one residue 7% smaller cut one cycle's a hundredfold, and giving fragments that differ only in H their own sizes, in place of one, moved some onsets by over 200 K, in several functionals alike. Growth counts as the film's where it's near its composition, the precursor doesn't go on depositing with its residues, and no one foreign solid stays favoured, with over one atom a nm² of its foreign elements on the face, through all the doses (in unlimited growth, the precursor's) of the last cycle, or of most of the last ones where they swing. One usually is after some dose, so a real film may be impure. Growth doesn't count as self-limited where a longer dose of the precursor, or of a co-reactant with Al or Zn, was found to raise the deposit steeply, to several layers. All four functionals put every checked deposition from a halide, a carbonyl or RuO4 too far uphill, by about half of its enthalpy's mean size, so a lack of growth, or etching, may be false even where they agree. This model missed our pass mark against published processes (70% of each outcome right, and temperatures within 50 K, better than guessing their median and 75% in order). So did an earlier version, whose cases guided its changes. It ran at its own doses, on flat faces, and is fitted to no case, but wasn't built blind to any. Growth counted, self-limited or not, at any temperature that the paper tried, unless one foreign solid stayed favoured. The figures are rev-vdW-DF2's. Its new cases are too few for a pass. Of 6 processes that grew the metal, it grew it in 3, but all of those are just old cases with one more dose. In 6 that grew an oxide or a nitride, it grew no metal, but nothing else either. For 7 precursors, its temperatures of decomposition were a mean 219 K from the published ones (42% of the absolute temperature; +162 K with its sign), or 120 K (23%; +40 K) if their carbon can become graphite, against 85 K for guessing their median. Many of the published ones are only upper bounds, and one is disputed. On the old cases, which are no test of the changes, it grew the metal in 19 of the 24 that did (RPBE in 4, and rev-vdW-DF2 in 2 if every adsorbate crowds every other), and wrongly in 3 of the 11 that didn't. It was off by 78 K (16%; +58 K) in 18 lowest reported temperatures of growth, against 47 K for guessing, and by 267 K (50%; +255 K) in 8 of decomposition, or 126 K (24%; +37 K) with graphite, against 86 K. Temperatures outside 50 to 650 °C count as those ends, and without graphite 9 of the 15 precursors didn't decompose below 650 °C. Most of the processes that grew the metal burn the ligands of Ru, Rh or Ir, and none confirms the model's growth from a chloride, or of a silicide or an aluminide. The model also missed our pass mark on published processes for Co, Cu, Ni, Pt, W and four nitrides, with no silicide or aluminide among them. They were listed beforehand, but the model was then changed after runs on closely related cycles, and a few weren't calculated. In rev-vdW-DF2 it grew the metal in 13 of 15 that did (7 if every adsorbate crowds every other, and 4 in RPBE), though two of those were only a Cu precursor's own decomposition. The count stayed at 13 until more of nitrogen's steps were added, which made it 14, but that came after these results had been seen, so the gain is no test. It grew the metal in just 2 of 12 more that had been set aside as poorer tests. It grew a conducting nitride in 2 of 10 that did, and only from 450 °C. Of 28 that gave an oxide, another nitride or nothing, it wrongly grew the conductor in 11 (4 with that crowding), and nothing in 14. With O₂ or O₃ as the only co-reactant, all 12 processes of Co, Cu, Ni and W really gave oxides, but it gave the metal in 7. It was off by a mean 122 K (23% of the absolute temperature; +89 K with its sign) in 11 lowest reported temperatures of growth, most of all on the nitrides, against 79 K for guessing their median. In 11 temperatures of decomposition, many only bounds and none on Cu or Ni, it was off by 264 K (51%; +264 K), or 135 K (26%; +84 K) with graphite, against 66 K. Those figures count as 650 °C the 2 that didn't grow below that, and the 7 that didn't decompose (1 with graphite)."], "members": [{"member": "Ru(C6H6)(chd)", "note": "None up to 923 K in rev-vdW-DF2, r²SCAN+rVV10, optB88-vdW and RPBE. Any metal from the precursor by itself grows at this compound face's rates, though it would soon cover the face, so such growth may be false. The precursor's carbon has no sink in the model's main runs, so any that stays shuts the face, and limits the growth by assumption. A lack of deposition by the precursor alone, or a window's upper end, is therefore no sign that it's stable. In the other limit, if its carbon can also become graphite with no barrier, which may be too easy, the precursor alone first goes on depositing at 475 °C in rev-vdW-DF2. Only bare C atoms and chains become graphite, so any other fragments can jam the face, and delay that by over 100 K."}, {"member": "Ru(CO)5", "note": "None up to 923 K in rev-vdW-DF2, r²SCAN+rVV10, optB88-vdW and RPBE. The cycles already deposit from 773 K in RPBE (solid C), and only the favouring of that solid keeps this from counting. How much of it would form wasn't calculated. Any metal from the precursor by itself grows at this compound face's rates, though it would soon cover the face, so such growth may be false. The precursor's carbon has no sink in the model's main runs, so any that stays shuts the face, and limits the growth by assumption. A lack of deposition by the precursor alone, or a window's upper end, is therefore no sign that it's stable. In the other limit, if its carbon can also become graphite with no barrier, which may be too easy, the precursor alone first goes on depositing at 425 °C in rev-vdW-DF2. Only bare C atoms and chains become graphite, so any other fragments can jam the face, and delay that by over 100 K."}, {"member": "Ru(EtCp)2", "note": "None up to 923 K in rev-vdW-DF2, r²SCAN+rVV10, optB88-vdW and RPBE. Its outcome depends on steps whose tops weren't found. The precursor's carbon has no sink in the model's main runs, so any that stays shuts the face, and limits the growth by assumption. A lack of deposition by the precursor alone, or a window's upper end, is therefore no sign that it's stable. In the other limit, if its carbon can also become graphite with no barrier, which may be too easy, the precursor alone still stops up to 650 °C in rev-vdW-DF2. Other residues, or fragments that don't reach bare C, can still shut the face, so that is no sign of stability either."}, {"member": "Ru(Me-amd)2(CO)2", "note": "None up to 923 K in rev-vdW-DF2, r²SCAN+rVV10, optB88-vdW and RPBE. Its outcome depends on steps whose tops weren't found. Any metal from the precursor by itself grows at this compound face's rates, though it would soon cover the face, so such growth may be false. As the precursor lands, a ligand already lets go of much of its hold on the metal, so its binding includes that, and its first barriers aren't those of the whole molecule. Whether a search finds such a form is partly chance, and can make similar precursors' binding differ by over 2 eV. The precursor's carbon has no sink in the model's main runs, so any that stays shuts the face, and limits the growth by assumption. A lack of deposition by the precursor alone, or a window's upper end, is therefore no sign that it's stable. In the other limit, if its carbon can also become graphite with no barrier, which may be too easy, the precursor alone first goes on depositing at 400 °C in rev-vdW-DF2. Only bare C atoms and chains become graphite, so any other fragments can jam the face, and delay that by over 100 K."}, {"member": "Ru(acac)2(CO)2", "note": "None up to 923 K in rev-vdW-DF2, r²SCAN+rVV10, optB88-vdW and RPBE. The cycles already deposit from 798 K in RPBE (solid Al2O3), and only the favouring of that solid keeps this from counting. How much of it would form wasn't calculated. As the precursor lands, a ligand already lets go of much of its hold on the metal, so its binding includes that, and its first barriers aren't those of the whole molecule. Whether a search finds such a form is partly chance, and can make similar precursors' binding differ by over 2 eV. The precursor's carbon has no sink in the model's main runs, so any that stays shuts the face, and limits the growth by assumption. A lack of deposition by the precursor alone, or a window's upper end, is therefore no sign that it's stable. In the other limit, if its carbon can also become graphite with no barrier, which may be too easy, the precursor alone still stops up to 650 °C in rev-vdW-DF2. Other residues, or fragments that don't reach bare C, can still shut the face, so that is no sign of stability either. Near or below the simulated amounts of O*, DFT's layers rebuild the face or react, so their saturation is unsure, and a real face may go on reacting."}, {"member": "Ru(acac)3", "note": "None up to 923 K in rev-vdW-DF2, r²SCAN+rVV10, optB88-vdW and RPBE. The precursor's carbon has no sink in the model's main runs, so any that stays shuts the face, and limits the growth by assumption. A lack of deposition by the precursor alone, or a window's upper end, is therefore no sign that it's stable. In the other limit, if its carbon can also become graphite with no barrier, which may be too easy, the precursor alone still stops up to 650 °C in rev-vdW-DF2. Other residues, or fragments that don't reach bare C, can still shut the face, so that is no sign of stability either. Near or below the simulated amounts of O*, DFT's layers rebuild the face or react, so their saturation is unsure, and a real face may go on reacting."}, {"member": "Ru(chd)(CO)3", "note": "None up to 923 K in rev-vdW-DF2, r²SCAN+rVV10, optB88-vdW and RPBE. Any metal from the precursor by itself grows at this compound face's rates, though it would soon cover the face, so such growth may be false. The precursor's carbon has no sink in the model's main runs, so any that stays shuts the face, and limits the growth by assumption. A lack of deposition by the precursor alone, or a window's upper end, is therefore no sign that it's stable. In the other limit, if its carbon can also become graphite with no barrier, which may be too easy, the precursor alone first goes on depositing at 425 °C in rev-vdW-DF2. Only bare C atoms and chains become graphite, so any other fragments can jam the face, and delay that by over 100 K."}, {"member": "Ru(dmbd)(CO)3", "note": "None up to 923 K in rev-vdW-DF2, r²SCAN+rVV10, optB88-vdW and RPBE. Any metal from the precursor by itself grows at this compound face's rates, though it would soon cover the face, so such growth may be false. The precursor's carbon has no sink in the model's main runs, so any that stays shuts the face, and limits the growth by assumption. A lack of deposition by the precursor alone, or a window's upper end, is therefore no sign that it's stable. In the other limit, if its carbon can also become graphite with no barrier, which may be too easy, the precursor alone first goes on depositing at 425 °C in rev-vdW-DF2. Only bare C atoms and chains become graphite, so any other fragments can jam the face, and delay that by over 100 K."}, {"member": "Ru(tmm)(CO)3", "note": "None up to 923 K in rev-vdW-DF2, r²SCAN+rVV10, optB88-vdW and RPBE. Any metal from the precursor by itself grows at this compound face's rates, though it would soon cover the face, so such growth may be false. The precursor's carbon has no sink in the model's main runs, so any that stays shuts the face, and limits the growth by assumption. A lack of deposition by the precursor alone, or a window's upper end, is therefore no sign that it's stable. In the other limit, if its carbon can also become graphite with no barrier, which may be too easy, the precursor alone first goes on depositing at 400 °C in rev-vdW-DF2. Only bare C atoms and chains become graphite, so any other fragments can jam the face, and delay that by over 100 K."}, {"member": "Ru3(CO)12", "note": "None up to 923 K in rev-vdW-DF2, r²SCAN+rVV10, optB88-vdW and RPBE. Any metal from the precursor by itself grows at this compound face's rates, though it would soon cover the face, so such growth may be false. The precursor's carbon has no sink in the model's main runs, so any that stays shuts the face, and limits the growth by assumption. A lack of deposition by the precursor alone, or a window's upper end, is therefore no sign that it's stable. In the other limit, if its carbon can also become graphite with no barrier, which may be too easy, the precursor alone first goes on depositing at 425 °C in rev-vdW-DF2. Only bare C atoms and chains become graphite, so any other fragments can jam the face, and delay that by over 100 K."}, {"member": "RuCl4", "note": "None up to 923 K in r²SCAN+rVV10 and RPBE. With shared crowding, 798 K. At 300 °C rev-vdW-DF2 favours solid C after Al(CH3)3, by 1.00 eV an atom; and C after H2, by 0.83 eV an atom. The model keeps such atoms on top, for another dose to remove, so a real film may be less pure, or that solid. Any metal from the precursor by itself grows at this compound face's rates, though it would soon cover the face, so such growth may be false. RuCl3 (which is assumed to be as volatile as RuI3) leaves as fast as its vapour pressure in the model allows at 400 to 600 °C in rev-vdW-DF2; 350 to 600 °C in r²SCAN+rVV10; 425 to 650 °C in optB88-vdW. That rate is an upper bound, and the pressure can be several powers of ten off, so any etching, onset or end of growth there is unsure. Each functional takes free RuCl4 at its own lowest spin, with 0 unpaired electrons in rev-vdW-DF2, but 4 in r²SCAN+rVV10. On the face they all began from rev-vdW-DF2's spin, so one that favours another may bind it too weakly, by up to several tenths of an eV. In rev-vdW-DF2 at 325 to 400 °C a dose converts or removes nearly all of the main solid in the one layer within reach, so with a deeper reach it might go on."}, {"member": "RuCp2", "note": "None up to 923 K in rev-vdW-DF2, r²SCAN+rVV10, optB88-vdW and RPBE. The precursor's carbon has no sink in the model's main runs, so any that stays shuts the face, and limits the growth by assumption. A lack of deposition by the precursor alone, or a window's upper end, is therefore no sign that it's stable. In the other limit, if its carbon can also become graphite with no barrier, which may be too easy, the precursor alone first goes on depositing at 525 °C in rev-vdW-DF2. Only bare C atoms and chains become graphite, so any other fragments can jam the face, and delay that by over 100 K."}, {"member": "RuF5", "note": "None up to 923 K in r²SCAN+rVV10 and RPBE. With shared crowding, none. At 300 °C rev-vdW-DF2 favours solid AlF3 after RuF5, by 1.85 eV an atom; and C after Al(CH3)3, by 1.00 eV an atom; and C after H2, by 0.83 eV an atom. The model keeps such atoms on top, for another dose to remove, so a real film may be less pure, or that solid. AlF or AlF3 or RuF4 (which is assumed to be as volatile as RhF4) leaves as fast as its vapour pressure in the model allows at 375 to 475 °C in rev-vdW-DF2; 150 to 175, 225 and 475 to 650 °C in r²SCAN+rVV10; 150 to 200 and 400 to 550 °C in optB88-vdW. That rate is an upper bound, and the pressure can be several powers of ten off, so any etching, onset or end of growth there is unsure. In rev-vdW-DF2 at 300 °C more of the metal goes into Ru2Al3 than into RuAl. It counts as the film because the whole deposit is within 9 at.% of its composition. At 400 °C in rev-vdW-DF2; 400 °C in optB88-vdW the cycles don't settle, but swing, and their mean is given. Such swings need the model's uniform layer, and may not be real. In rev-vdW-DF2 at 300 to 400 °C a dose converts or removes nearly all of the main solid in the one layer within reach, so with a deeper reach it might go on. Near or below the simulated amounts of F*, DFT's layers rebuild the face or react, so their saturation is unsure, and a real face may go on reacting.", "optB88-vdW": 548.0}, {"member": "RuH2(PF3)4", "note": "None up to 923 K in rev-vdW-DF2, r²SCAN+rVV10, optB88-vdW and RPBE. Any metal from the precursor by itself grows at this compound face's rates, though it would soon cover the face, so such growth may be false. AlF3 leaves as fast as its vapour pressure in the model allows at 425 °C in optB88-vdW. That rate is an upper bound, and the pressure can be several powers of ten off, so any etching, onset or end of growth there is unsure."}, {"member": "RuO4", "note": "None up to 923 K in rev-vdW-DF2, r²SCAN+rVV10, optB88-vdW and RPBE. RuO3 leaves as fast as its vapour pressure in the model allows at 425 to 475 °C in rev-vdW-DF2. That rate is an upper bound, and the pressure can be several powers of ten off, so any etching, onset or end of growth there is unsure. Near or below the simulated amounts of O*, DFT's layers rebuild the face or react, so their saturation is unsure, and a real face may go on reacting."}, {"member": "[RuCl2(CO)3]2", "note": "None up to 923 K in rev-vdW-DF2, r²SCAN+rVV10, optB88-vdW and RPBE. Any metal from the precursor by itself grows at this compound face's rates, though it would soon cover the face, so such growth may be false. The precursor's carbon has no sink in the model's main runs, so any that stays shuts the face, and limits the growth by assumption. A lack of deposition by the precursor alone, or a window's upper end, is therefore no sign that it's stable. In the other limit, if its carbon can also become graphite with no barrier, which may be too easy, the precursor alone first goes on depositing at 475 °C in rev-vdW-DF2. Only bare C atoms and chains become graphite, so any other fragments can jam the face, and delay that by over 100 K. In rev-vdW-DF2 at 350 to 375 °C a dose converts or removes nearly all of the main solid in the one layer within reach, so with a deeper reach it might go on."}]}, {"quantity": "the lowest temperature at which the precursor by itself goes on depositing its metal, or a carbide, nitride, oxide or phosphide of it, in K", "methods_and_checks": ["Our own mean-field simulations of thermal ALD on one face of the film, every 25 °C from 50 to 650 °C, with rate constants from plane-wave DFT: rev-vdW-DF2's structures and vibrations, and each functional's single points. Doses are 10 Pa of the precursor for 2 s and 100 Pa of each co-reactant for 10 s. optB88-vdW is close kin to rev-vdW-DF2, and RPBE has no dispersion, which can give a molecule a false barrier to landing. The model has only the film's own surface and buries free carbon only where a quantity says so, so it can miss the decomposition that ends a real window. It assumes that by-products never return, so that an uphill cycle can run, that a dose of Si or B limits itself, and that just one layer of a compound film can react in a cycle, and mixes freely. It also assumes that H and a co-reactant's own species don't crowd the precursor's, though in DFT's layers they do. Many windows rest on that, so a note gives rev-vdW-DF2's value with shared crowding where it differs. Each cycle has its own list of steps, whose choice can change a carbon-bearing precursor's growth hundreds of times, and decide whether there is any. A full layer can jam, since a step's products need their whole size in it, which can give a false lack of growth. Growth can be very sensitive to those sizes: making one residue 7% smaller cut one cycle's a hundredfold, and giving fragments that differ only in H their own sizes, in place of one, moved some onsets by over 200 K, in several functionals alike. Growth counts as the film's where it's near its composition, the precursor doesn't go on depositing with its residues, and no one foreign solid stays favoured, with over one atom a nm² of its foreign elements on the face, through all the doses (in unlimited growth, the precursor's) of the last cycle, or of most of the last ones where they swing. One usually is after some dose, so a real film may be impure. Growth doesn't count as self-limited where a longer dose of the precursor, or of a co-reactant with Al or Zn, was found to raise the deposit steeply, to several layers. All four functionals put every checked deposition from a halide, a carbonyl or RuO4 too far uphill, by about half of its enthalpy's mean size, so a lack of growth, or etching, may be false even where they agree. This model missed our pass mark against published processes (70% of each outcome right, and temperatures within 50 K, better than guessing their median and 75% in order). So did an earlier version, whose cases guided its changes. It ran at its own doses, on flat faces, and is fitted to no case, but wasn't built blind to any. Growth counted, self-limited or not, at any temperature that the paper tried, unless one foreign solid stayed favoured. The figures are rev-vdW-DF2's. Its new cases are too few for a pass. Of 6 processes that grew the metal, it grew it in 3, but all of those are just old cases with one more dose. In 6 that grew an oxide or a nitride, it grew no metal, but nothing else either. For 7 precursors, its temperatures of decomposition were a mean 219 K from the published ones (42% of the absolute temperature; +162 K with its sign), or 120 K (23%; +40 K) if their carbon can become graphite, against 85 K for guessing their median. Many of the published ones are only upper bounds, and one is disputed. On the old cases, which are no test of the changes, it grew the metal in 19 of the 24 that did (RPBE in 4, and rev-vdW-DF2 in 2 if every adsorbate crowds every other), and wrongly in 3 of the 11 that didn't. It was off by 78 K (16%; +58 K) in 18 lowest reported temperatures of growth, against 47 K for guessing, and by 267 K (50%; +255 K) in 8 of decomposition, or 126 K (24%; +37 K) with graphite, against 86 K. Temperatures outside 50 to 650 °C count as those ends, and without graphite 9 of the 15 precursors didn't decompose below 650 °C. Most of the processes that grew the metal burn the ligands of Ru, Rh or Ir, and none confirms the model's growth from a chloride, or of a silicide or an aluminide. The model also missed our pass mark on published processes for Co, Cu, Ni, Pt, W and four nitrides, with no silicide or aluminide among them. They were listed beforehand, but the model was then changed after runs on closely related cycles, and a few weren't calculated. In rev-vdW-DF2 it grew the metal in 13 of 15 that did (7 if every adsorbate crowds every other, and 4 in RPBE), though two of those were only a Cu precursor's own decomposition. The count stayed at 13 until more of nitrogen's steps were added, which made it 14, but that came after these results had been seen, so the gain is no test. It grew the metal in just 2 of 12 more that had been set aside as poorer tests. It grew a conducting nitride in 2 of 10 that did, and only from 450 °C. Of 28 that gave an oxide, another nitride or nothing, it wrongly grew the conductor in 11 (4 with that crowding), and nothing in 14. With O₂ or O₃ as the only co-reactant, all 12 processes of Co, Cu, Ni and W really gave oxides, but it gave the metal in 7. It was off by a mean 122 K (23% of the absolute temperature; +89 K with its sign) in 11 lowest reported temperatures of growth, most of all on the nitrides, against 79 K for guessing their median. In 11 temperatures of decomposition, many only bounds and none on Cu or Ni, it was off by 264 K (51%; +264 K), or 135 K (26%; +84 K) with graphite, against 66 K. Those figures count as 650 °C the 2 that didn't grow below that, and the 7 that didn't decompose (1 with graphite)."], "members": [{"member": "Ru(C6H6)(chd)", "note": "No temperature can be given in r²SCAN+rVV10 and RPBE. Any metal from the precursor by itself grows at this compound face's rates, though it would soon cover the face, so such growth may be false. The precursor's carbon has no sink in the model's main runs, so any that stays shuts the face, and limits the growth by assumption. A lack of deposition by the precursor alone, or a window's upper end, is therefore no sign that it's stable. In the other limit, if its carbon can also become graphite with no barrier, which may be too easy, the precursor alone first goes on depositing at 475 °C in rev-vdW-DF2. Only bare C atoms and chains become graphite, so any other fragments can jam the face, and delay that by over 100 K.", "rev-vdW-DF2": 873.0, "optB88-vdW": 848.0}, {"member": "Ru(CO)5", "note": "Any metal from the precursor by itself grows at this compound face's rates, though it would soon cover the face, so such growth may be false. The precursor's carbon has no sink in the model's main runs, so any that stays shuts the face, and limits the growth by assumption. A lack of deposition by the precursor alone, or a window's upper end, is therefore no sign that it's stable. In the other limit, if its carbon can also become graphite with no barrier, which may be too easy, the precursor alone first goes on depositing at 425 °C in rev-vdW-DF2. Only bare C atoms and chains become graphite, so any other fragments can jam the face, and delay that by over 100 K.", "rev-vdW-DF2": 698.0, "r²SCAN+rVV10": 773.0, "optB88-vdW": 698.0, "RPBE": 798.0}, {"member": "Ru(EtCp)2", "note": "No temperature can be given in rev-vdW-DF2, r²SCAN+rVV10, optB88-vdW and RPBE. Its outcome depends on steps whose tops weren't found. The precursor's carbon has no sink in the model's main runs, so any that stays shuts the face, and limits the growth by assumption. A lack of deposition by the precursor alone, or a window's upper end, is therefore no sign that it's stable. In the other limit, if its carbon can also become graphite with no barrier, which may be too easy, the precursor alone still stops up to 650 °C in rev-vdW-DF2. Other residues, or fragments that don't reach bare C, can still shut the face, so that is no sign of stability either."}, {"member": "Ru(Me-amd)2(CO)2", "note": "No temperature can be given in RPBE. Its outcome depends on steps whose tops weren't found. Any metal from the precursor by itself grows at this compound face's rates, though it would soon cover the face, so such growth may be false. As the precursor lands, a ligand already lets go of much of its hold on the metal, so its binding includes that, and its first barriers aren't those of the whole molecule. Whether a search finds such a form is partly chance, and can make similar precursors' binding differ by over 2 eV. The precursor's carbon has no sink in the model's main runs, so any that stays shuts the face, and limits the growth by assumption. A lack of deposition by the precursor alone, or a window's upper end, is therefore no sign that it's stable. In the other limit, if its carbon can also become graphite with no barrier, which may be too easy, the precursor alone first goes on depositing at 400 °C in rev-vdW-DF2. Only bare C atoms and chains become graphite, so any other fragments can jam the face, and delay that by over 100 K.", "rev-vdW-DF2": 673.0, "r²SCAN+rVV10": 723.0, "optB88-vdW": 698.0}, {"member": "Ru(acac)2(CO)2", "note": "No temperature can be given in rev-vdW-DF2, r²SCAN+rVV10, optB88-vdW and RPBE. As the precursor lands, a ligand already lets go of much of its hold on the metal, so its binding includes that, and its first barriers aren't those of the whole molecule. Whether a search finds such a form is partly chance, and can make similar precursors' binding differ by over 2 eV. The precursor's carbon has no sink in the model's main runs, so any that stays shuts the face, and limits the growth by assumption. A lack of deposition by the precursor alone, or a window's upper end, is therefore no sign that it's stable. In the other limit, if its carbon can also become graphite with no barrier, which may be too easy, the precursor alone still stops up to 650 °C in rev-vdW-DF2. Other residues, or fragments that don't reach bare C, can still shut the face, so that is no sign of stability either. Near or below the simulated amounts of O*, DFT's layers rebuild the face or react, so their saturation is unsure, and a real face may go on reacting."}, {"member": "Ru(acac)3", "note": "No temperature can be given in rev-vdW-DF2, r²SCAN+rVV10, optB88-vdW and RPBE. The precursor's carbon has no sink in the model's main runs, so any that stays shuts the face, and limits the growth by assumption. A lack of deposition by the precursor alone, or a window's upper end, is therefore no sign that it's stable. In the other limit, if its carbon can also become graphite with no barrier, which may be too easy, the precursor alone still stops up to 650 °C in rev-vdW-DF2. Other residues, or fragments that don't reach bare C, can still shut the face, so that is no sign of stability either. Near or below the simulated amounts of O*, DFT's layers rebuild the face or react, so their saturation is unsure, and a real face may go on reacting."}, {"member": "Ru(chd)(CO)3", "note": "No temperature can be given in RPBE. Any metal from the precursor by itself grows at this compound face's rates, though it would soon cover the face, so such growth may be false. The precursor's carbon has no sink in the model's main runs, so any that stays shuts the face, and limits the growth by assumption. A lack of deposition by the precursor alone, or a window's upper end, is therefore no sign that it's stable. In the other limit, if its carbon can also become graphite with no barrier, which may be too easy, the precursor alone first goes on depositing at 425 °C in rev-vdW-DF2. Only bare C atoms and chains become graphite, so any other fragments can jam the face, and delay that by over 100 K.", "rev-vdW-DF2": 698.0, "r²SCAN+rVV10": 773.0, "optB88-vdW": 698.0}, {"member": "Ru(dmbd)(CO)3", "note": "No temperature can be given in RPBE. Any metal from the precursor by itself grows at this compound face's rates, though it would soon cover the face, so such growth may be false. The precursor's carbon has no sink in the model's main runs, so any that stays shuts the face, and limits the growth by assumption. A lack of deposition by the precursor alone, or a window's upper end, is therefore no sign that it's stable. In the other limit, if its carbon can also become graphite with no barrier, which may be too easy, the precursor alone first goes on depositing at 425 °C in rev-vdW-DF2. Only bare C atoms and chains become graphite, so any other fragments can jam the face, and delay that by over 100 K.", "rev-vdW-DF2": 698.0, "r²SCAN+rVV10": 773.0, "optB88-vdW": 698.0}, {"member": "Ru(tmm)(CO)3", "note": "With shared crowding, 698 K. Any metal from the precursor by itself grows at this compound face's rates, though it would soon cover the face, so such growth may be false. The precursor's carbon has no sink in the model's main runs, so any that stays shuts the face, and limits the growth by assumption. A lack of deposition by the precursor alone, or a window's upper end, is therefore no sign that it's stable. In the other limit, if its carbon can also become graphite with no barrier, which may be too easy, the precursor alone first goes on depositing at 400 °C in rev-vdW-DF2. Only bare C atoms and chains become graphite, so any other fragments can jam the face, and delay that by over 100 K.", "rev-vdW-DF2": 673.0, "r²SCAN+rVV10": 698.0, "optB88-vdW": 698.0, "RPBE": 823.0}, {"member": "Ru3(CO)12", "note": "Any metal from the precursor by itself grows at this compound face's rates, though it would soon cover the face, so such growth may be false. The precursor's carbon has no sink in the model's main runs, so any that stays shuts the face, and limits the growth by assumption. A lack of deposition by the precursor alone, or a window's upper end, is therefore no sign that it's stable. In the other limit, if its carbon can also become graphite with no barrier, which may be too easy, the precursor alone first goes on depositing at 425 °C in rev-vdW-DF2. Only bare C atoms and chains become graphite, so any other fragments can jam the face, and delay that by over 100 K.", "rev-vdW-DF2": 698.0, "r²SCAN+rVV10": 773.0, "optB88-vdW": 698.0, "RPBE": 798.0}, {"member": "RuCl4", "note": "Any metal from the precursor by itself grows at this compound face's rates, though it would soon cover the face, so such growth may be false. RuCl3 (which is assumed to be as volatile as RuI3) leaves as fast as its vapour pressure in the model allows at 400 to 600 °C in rev-vdW-DF2; 350 to 600 °C in r²SCAN+rVV10; 425 to 650 °C in optB88-vdW. That rate is an upper bound, and the pressure can be several powers of ten off, so any etching, onset or end of growth there is unsure. Each functional takes free RuCl4 at its own lowest spin, with 0 unpaired electrons in rev-vdW-DF2, but 4 in r²SCAN+rVV10. On the face they all began from rev-vdW-DF2's spin, so one that favours another may bind it too weakly, by up to several tenths of an eV.", "rev-vdW-DF2": 548.0, "optB88-vdW": 548.0, "RPBE": 473.0}, {"member": "RuCp2", "note": "No temperature can be given in rev-vdW-DF2, r²SCAN+rVV10, optB88-vdW and RPBE. The precursor's carbon has no sink in the model's main runs, so any that stays shuts the face, and limits the growth by assumption. A lack of deposition by the precursor alone, or a window's upper end, is therefore no sign that it's stable. In the other limit, if its carbon can also become graphite with no barrier, which may be too easy, the precursor alone first goes on depositing at 525 °C in rev-vdW-DF2. Only bare C atoms and chains become graphite, so any other fragments can jam the face, and delay that by over 100 K."}, {"member": "RuF5", "note": "None up to 923 K in rev-vdW-DF2, r²SCAN+rVV10, optB88-vdW and RPBE. AlF or AlF3 or RuF4 (which is assumed to be as volatile as RhF4) leaves as fast as its vapour pressure in the model allows at 375 °C in rev-vdW-DF2; 175 and 475 to 525 °C in r²SCAN+rVV10; 150 to 175 and 425 °C in optB88-vdW. That rate is an upper bound, and the pressure can be several powers of ten off, so any etching, onset or end of growth there is unsure. Near or below the simulated amounts of F*, DFT's layers rebuild the face or react, so their saturation is unsure, and a real face may go on reacting."}, {"member": "RuH2(PF3)4", "note": "None up to 923 K in RPBE. With shared crowding, 698 K. Any metal from the precursor by itself grows at this compound face's rates, though it would soon cover the face, so such growth may be false. AlF3 leaves as fast as its vapour pressure in the model allows at 425 °C in optB88-vdW. That rate is an upper bound, and the pressure can be several powers of ten off, so any etching, onset or end of growth there is unsure.", "rev-vdW-DF2": 673.0, "r²SCAN+rVV10": 723.0, "optB88-vdW": 798.0}, {"member": "RuO4", "note": "None up to 923 K in rev-vdW-DF2, r²SCAN+rVV10, optB88-vdW and RPBE. Near or below the simulated amounts of O*, DFT's layers rebuild the face or react, so their saturation is unsure, and a real face may go on reacting."}, {"member": "[RuCl2(CO)3]2", "note": "Any metal from the precursor by itself grows at this compound face's rates, though it would soon cover the face, so such growth may be false. The precursor's carbon has no sink in the model's main runs, so any that stays shuts the face, and limits the growth by assumption. A lack of deposition by the precursor alone, or a window's upper end, is therefore no sign that it's stable. In the other limit, if its carbon can also become graphite with no barrier, which may be too easy, the precursor alone first goes on depositing at 475 °C in rev-vdW-DF2. Only bare C atoms and chains become graphite, so any other fragments can jam the face, and delay that by over 100 K.", "rev-vdW-DF2": 748.0, "r²SCAN+rVV10": 798.0, "optB88-vdW": 798.0, "RPBE": 848.0}]}, {"quantity": "the lowest temperature at which one dose of the precursor by itself leaves a C atom a nm² in broken ligands, in K", "methods_and_checks": ["Our own mean-field simulations of thermal ALD on one face of the film, every 25 °C from 50 to 650 °C, with rate constants from plane-wave DFT: rev-vdW-DF2's structures and vibrations, and each functional's single points. Doses are 10 Pa of the precursor for 2 s and 100 Pa of each co-reactant for 10 s. optB88-vdW is close kin to rev-vdW-DF2, and RPBE has no dispersion, which can give a molecule a false barrier to landing. The model has only the film's own surface and buries free carbon only where a quantity says so, so it can miss the decomposition that ends a real window. It assumes that by-products never return, so that an uphill cycle can run, that a dose of Si or B limits itself, and that just one layer of a compound film can react in a cycle, and mixes freely. It also assumes that H and a co-reactant's own species don't crowd the precursor's, though in DFT's layers they do. Many windows rest on that, so a note gives rev-vdW-DF2's value with shared crowding where it differs. Each cycle has its own list of steps, whose choice can change a carbon-bearing precursor's growth hundreds of times, and decide whether there is any. A full layer can jam, since a step's products need their whole size in it, which can give a false lack of growth. Growth can be very sensitive to those sizes: making one residue 7% smaller cut one cycle's a hundredfold, and giving fragments that differ only in H their own sizes, in place of one, moved some onsets by over 200 K, in several functionals alike. Growth counts as the film's where it's near its composition, the precursor doesn't go on depositing with its residues, and no one foreign solid stays favoured, with over one atom a nm² of its foreign elements on the face, through all the doses (in unlimited growth, the precursor's) of the last cycle, or of most of the last ones where they swing. One usually is after some dose, so a real film may be impure. Growth doesn't count as self-limited where a longer dose of the precursor, or of a co-reactant with Al or Zn, was found to raise the deposit steeply, to several layers. All four functionals put every checked deposition from a halide, a carbonyl or RuO4 too far uphill, by about half of its enthalpy's mean size, so a lack of growth, or etching, may be false even where they agree. This model missed our pass mark against published processes (70% of each outcome right, and temperatures within 50 K, better than guessing their median and 75% in order). So did an earlier version, whose cases guided its changes. It ran at its own doses, on flat faces, and is fitted to no case, but wasn't built blind to any. Growth counted, self-limited or not, at any temperature that the paper tried, unless one foreign solid stayed favoured. The figures are rev-vdW-DF2's. Its new cases are too few for a pass. Of 6 processes that grew the metal, it grew it in 3, but all of those are just old cases with one more dose. In 6 that grew an oxide or a nitride, it grew no metal, but nothing else either. For 7 precursors, its temperatures of decomposition were a mean 219 K from the published ones (42% of the absolute temperature; +162 K with its sign), or 120 K (23%; +40 K) if their carbon can become graphite, against 85 K for guessing their median. Many of the published ones are only upper bounds, and one is disputed. On the old cases, which are no test of the changes, it grew the metal in 19 of the 24 that did (RPBE in 4, and rev-vdW-DF2 in 2 if every adsorbate crowds every other), and wrongly in 3 of the 11 that didn't. It was off by 78 K (16%; +58 K) in 18 lowest reported temperatures of growth, against 47 K for guessing, and by 267 K (50%; +255 K) in 8 of decomposition, or 126 K (24%; +37 K) with graphite, against 86 K. Temperatures outside 50 to 650 °C count as those ends, and without graphite 9 of the 15 precursors didn't decompose below 650 °C. Most of the processes that grew the metal burn the ligands of Ru, Rh or Ir, and none confirms the model's growth from a chloride, or of a silicide or an aluminide. The model also missed our pass mark on published processes for Co, Cu, Ni, Pt, W and four nitrides, with no silicide or aluminide among them. They were listed beforehand, but the model was then changed after runs on closely related cycles, and a few weren't calculated. In rev-vdW-DF2 it grew the metal in 13 of 15 that did (7 if every adsorbate crowds every other, and 4 in RPBE), though two of those were only a Cu precursor's own decomposition. The count stayed at 13 until more of nitrogen's steps were added, which made it 14, but that came after these results had been seen, so the gain is no test. It grew the metal in just 2 of 12 more that had been set aside as poorer tests. It grew a conducting nitride in 2 of 10 that did, and only from 450 °C. Of 28 that gave an oxide, another nitride or nothing, it wrongly grew the conductor in 11 (4 with that crowding), and nothing in 14. With O₂ or O₃ as the only co-reactant, all 12 processes of Co, Cu, Ni and W really gave oxides, but it gave the metal in 7. It was off by a mean 122 K (23% of the absolute temperature; +89 K with its sign) in 11 lowest reported temperatures of growth, most of all on the nitrides, against 79 K for guessing their median. In 11 temperatures of decomposition, many only bounds and none on Cu or Ni, it was off by 264 K (51%; +264 K), or 135 K (26%; +84 K) with graphite, against 66 K. Those figures count as 650 °C the 2 that didn't grow below that, and the 7 that didn't decompose (1 with graphite)."], "members": [{"member": "Ru(C6H6)(chd)", "note": "None up to 923 K in RPBE. Perhaps lower in rev-vdW-DF2 and optB88-vdW. Any metal from the precursor by itself grows at this compound face's rates, though it would soon cover the face, so such growth may be false. The precursor's carbon has no sink in the model's main runs, so any that stays shuts the face, and limits the growth by assumption. A lack of deposition by the precursor alone, or a window's upper end, is therefore no sign that it's stable. In the other limit, if its carbon can also become graphite with no barrier, which may be too easy, the precursor alone first goes on depositing at 475 °C in rev-vdW-DF2. Only bare C atoms and chains become graphite, so any other fragments can jam the face, and delay that by over 100 K.", "rev-vdW-DF2": 323.0, "r²SCAN+rVV10": 848.0, "optB88-vdW": 323.0}, {"member": "Ru(CO)5", "note": "None up to 923 K in rev-vdW-DF2, r²SCAN+rVV10, optB88-vdW and RPBE. Any metal from the precursor by itself grows at this compound face's rates, though it would soon cover the face, so such growth may be false. The precursor's carbon has no sink in the model's main runs, so any that stays shuts the face, and limits the growth by assumption. A lack of deposition by the precursor alone, or a window's upper end, is therefore no sign that it's stable. In the other limit, if its carbon can also become graphite with no barrier, which may be too easy, the precursor alone first goes on depositing at 425 °C in rev-vdW-DF2. Only bare C atoms and chains become graphite, so any other fragments can jam the face, and delay that by over 100 K."}, {"member": "Ru(EtCp)2", "note": "None up to 923 K in rev-vdW-DF2, r²SCAN+rVV10, optB88-vdW and RPBE. Its outcome depends on steps whose tops weren't found. The precursor's carbon has no sink in the model's main runs, so any that stays shuts the face, and limits the growth by assumption. A lack of deposition by the precursor alone, or a window's upper end, is therefore no sign that it's stable. In the other limit, if its carbon can also become graphite with no barrier, which may be too easy, the precursor alone still stops up to 650 °C in rev-vdW-DF2. Other residues, or fragments that don't reach bare C, can still shut the face, so that is no sign of stability either."}, {"member": "Ru(Me-amd)2(CO)2", "note": "None up to 923 K in RPBE. Its outcome depends on steps whose tops weren't found. Any metal from the precursor by itself grows at this compound face's rates, though it would soon cover the face, so such growth may be false. As the precursor lands, a ligand already lets go of much of its hold on the metal, so its binding includes that, and its first barriers aren't those of the whole molecule. Whether a search finds such a form is partly chance, and can make similar precursors' binding differ by over 2 eV. The precursor's carbon has no sink in the model's main runs, so any that stays shuts the face, and limits the growth by assumption. A lack of deposition by the precursor alone, or a window's upper end, is therefore no sign that it's stable. In the other limit, if its carbon can also become graphite with no barrier, which may be too easy, the precursor alone first goes on depositing at 400 °C in rev-vdW-DF2. Only bare C atoms and chains become graphite, so any other fragments can jam the face, and delay that by over 100 K.", "rev-vdW-DF2": 523.0, "optB88-vdW": 548.0}, {"member": "Ru(acac)2(CO)2", "note": "Perhaps lower in rev-vdW-DF2, r²SCAN+rVV10, optB88-vdW and RPBE. As the precursor lands, a ligand already lets go of much of its hold on the metal, so its binding includes that, and its first barriers aren't those of the whole molecule. Whether a search finds such a form is partly chance, and can make similar precursors' binding differ by over 2 eV. The precursor's carbon has no sink in the model's main runs, so any that stays shuts the face, and limits the growth by assumption. A lack of deposition by the precursor alone, or a window's upper end, is therefore no sign that it's stable. In the other limit, if its carbon can also become graphite with no barrier, which may be too easy, the precursor alone still stops up to 650 °C in rev-vdW-DF2. Other residues, or fragments that don't reach bare C, can still shut the face, so that is no sign of stability either. Near or below the simulated amounts of O*, DFT's layers rebuild the face or react, so their saturation is unsure, and a real face may go on reacting.", "rev-vdW-DF2": 323.0, "r²SCAN+rVV10": 323.0, "optB88-vdW": 323.0, "RPBE": 323.0}, {"member": "Ru(acac)3", "note": "Perhaps lower in rev-vdW-DF2, r²SCAN+rVV10 and optB88-vdW. The precursor's carbon has no sink in the model's main runs, so any that stays shuts the face, and limits the growth by assumption. A lack of deposition by the precursor alone, or a window's upper end, is therefore no sign that it's stable. In the other limit, if its carbon can also become graphite with no barrier, which may be too easy, the precursor alone still stops up to 650 °C in rev-vdW-DF2. Other residues, or fragments that don't reach bare C, can still shut the face, so that is no sign of stability either. Near or below the simulated amounts of O*, DFT's layers rebuild the face or react, so their saturation is unsure, and a real face may go on reacting.", "rev-vdW-DF2": 323.0, "r²SCAN+rVV10": 323.0, "optB88-vdW": 323.0, "RPBE": 348.0}, {"member": "Ru(chd)(CO)3", "note": "None up to 923 K in rev-vdW-DF2, r²SCAN+rVV10, optB88-vdW and RPBE. Any metal from the precursor by itself grows at this compound face's rates, though it would soon cover the face, so such growth may be false. The precursor's carbon has no sink in the model's main runs, so any that stays shuts the face, and limits the growth by assumption. A lack of deposition by the precursor alone, or a window's upper end, is therefore no sign that it's stable. In the other limit, if its carbon can also become graphite with no barrier, which may be too easy, the precursor alone first goes on depositing at 425 °C in rev-vdW-DF2. Only bare C atoms and chains become graphite, so any other fragments can jam the face, and delay that by over 100 K."}, {"member": "Ru(dmbd)(CO)3", "note": "None up to 923 K in RPBE. Any metal from the precursor by itself grows at this compound face's rates, though it would soon cover the face, so such growth may be false. The precursor's carbon has no sink in the model's main runs, so any that stays shuts the face, and limits the growth by assumption. A lack of deposition by the precursor alone, or a window's upper end, is therefore no sign that it's stable. In the other limit, if its carbon can also become graphite with no barrier, which may be too easy, the precursor alone first goes on depositing at 425 °C in rev-vdW-DF2. Only bare C atoms and chains become graphite, so any other fragments can jam the face, and delay that by over 100 K."}, {"member": "Ru(tmm)(CO)3", "note": "None up to 923 K in RPBE. With shared crowding, 673 K. Any metal from the precursor by itself grows at this compound face's rates, though it would soon cover the face, so such growth may be false. The precursor's carbon has no sink in the model's main runs, so any that stays shuts the face, and limits the growth by assumption. A lack of deposition by the precursor alone, or a window's upper end, is therefore no sign that it's stable. In the other limit, if its carbon can also become graphite with no barrier, which may be too easy, the precursor alone first goes on depositing at 400 °C in rev-vdW-DF2. Only bare C atoms and chains become graphite, so any other fragments can jam the face, and delay that by over 100 K.", "r²SCAN+rVV10": 698.0}, {"member": "Ru3(CO)12", "note": "None up to 923 K in rev-vdW-DF2, r²SCAN+rVV10, optB88-vdW and RPBE. Any metal from the precursor by itself grows at this compound face's rates, though it would soon cover the face, so such growth may be false. The precursor's carbon has no sink in the model's main runs, so any that stays shuts the face, and limits the growth by assumption. A lack of deposition by the precursor alone, or a window's upper end, is therefore no sign that it's stable. In the other limit, if its carbon can also become graphite with no barrier, which may be too easy, the precursor alone first goes on depositing at 425 °C in rev-vdW-DF2. Only bare C atoms and chains become graphite, so any other fragments can jam the face, and delay that by over 100 K."}, {"member": "RuCp2", "note": "None up to 923 K in RPBE. The precursor's carbon has no sink in the model's main runs, so any that stays shuts the face, and limits the growth by assumption. A lack of deposition by the precursor alone, or a window's upper end, is therefore no sign that it's stable. In the other limit, if its carbon can also become graphite with no barrier, which may be too easy, the precursor alone first goes on depositing at 525 °C in rev-vdW-DF2. Only bare C atoms and chains become graphite, so any other fragments can jam the face, and delay that by over 100 K.", "rev-vdW-DF2": 723.0, "r²SCAN+rVV10": 748.0, "optB88-vdW": 623.0}, {"member": "[RuCl2(CO)3]2", "note": "None up to 923 K in rev-vdW-DF2, r²SCAN+rVV10, optB88-vdW and RPBE. Any metal from the precursor by itself grows at this compound face's rates, though it would soon cover the face, so such growth may be false. The precursor's carbon has no sink in the model's main runs, so any that stays shuts the face, and limits the growth by assumption. A lack of deposition by the precursor alone, or a window's upper end, is therefore no sign that it's stable. In the other limit, if its carbon can also become graphite with no barrier, which may be too easy, the precursor alone first goes on depositing at 475 °C in rev-vdW-DF2. Only bare C atoms and chains become graphite, so any other fragments can jam the face, and delay that by over 100 K."}]}, {"quantity": "the lowest temperature at which the precursor by itself goes on depositing if its carbon can also become graphite with no barrier, in K", "methods_and_checks": ["Our own mean-field simulations of thermal ALD on one face of the film, every 25 °C from 50 to 650 °C, with rate constants from plane-wave DFT: rev-vdW-DF2's structures and vibrations, and each functional's single points. Doses are 10 Pa of the precursor for 2 s and 100 Pa of each co-reactant for 10 s. optB88-vdW is close kin to rev-vdW-DF2, and RPBE has no dispersion, which can give a molecule a false barrier to landing. The model has only the film's own surface and buries free carbon only where a quantity says so, so it can miss the decomposition that ends a real window. It assumes that by-products never return, so that an uphill cycle can run, that a dose of Si or B limits itself, and that just one layer of a compound film can react in a cycle, and mixes freely. It also assumes that H and a co-reactant's own species don't crowd the precursor's, though in DFT's layers they do. Many windows rest on that, so a note gives rev-vdW-DF2's value with shared crowding where it differs. Each cycle has its own list of steps, whose choice can change a carbon-bearing precursor's growth hundreds of times, and decide whether there is any. A full layer can jam, since a step's products need their whole size in it, which can give a false lack of growth. Growth can be very sensitive to those sizes: making one residue 7% smaller cut one cycle's a hundredfold, and giving fragments that differ only in H their own sizes, in place of one, moved some onsets by over 200 K, in several functionals alike. Growth counts as the film's where it's near its composition, the precursor doesn't go on depositing with its residues, and no one foreign solid stays favoured, with over one atom a nm² of its foreign elements on the face, through all the doses (in unlimited growth, the precursor's) of the last cycle, or of most of the last ones where they swing. One usually is after some dose, so a real film may be impure. Growth doesn't count as self-limited where a longer dose of the precursor, or of a co-reactant with Al or Zn, was found to raise the deposit steeply, to several layers. All four functionals put every checked deposition from a halide, a carbonyl or RuO4 too far uphill, by about half of its enthalpy's mean size, so a lack of growth, or etching, may be false even where they agree. This model missed our pass mark against published processes (70% of each outcome right, and temperatures within 50 K, better than guessing their median and 75% in order). So did an earlier version, whose cases guided its changes. It ran at its own doses, on flat faces, and is fitted to no case, but wasn't built blind to any. Growth counted, self-limited or not, at any temperature that the paper tried, unless one foreign solid stayed favoured. The figures are rev-vdW-DF2's. Its new cases are too few for a pass. Of 6 processes that grew the metal, it grew it in 3, but all of those are just old cases with one more dose. In 6 that grew an oxide or a nitride, it grew no metal, but nothing else either. For 7 precursors, its temperatures of decomposition were a mean 219 K from the published ones (42% of the absolute temperature; +162 K with its sign), or 120 K (23%; +40 K) if their carbon can become graphite, against 85 K for guessing their median. Many of the published ones are only upper bounds, and one is disputed. On the old cases, which are no test of the changes, it grew the metal in 19 of the 24 that did (RPBE in 4, and rev-vdW-DF2 in 2 if every adsorbate crowds every other), and wrongly in 3 of the 11 that didn't. It was off by 78 K (16%; +58 K) in 18 lowest reported temperatures of growth, against 47 K for guessing, and by 267 K (50%; +255 K) in 8 of decomposition, or 126 K (24%; +37 K) with graphite, against 86 K. Temperatures outside 50 to 650 °C count as those ends, and without graphite 9 of the 15 precursors didn't decompose below 650 °C. Most of the processes that grew the metal burn the ligands of Ru, Rh or Ir, and none confirms the model's growth from a chloride, or of a silicide or an aluminide. The model also missed our pass mark on published processes for Co, Cu, Ni, Pt, W and four nitrides, with no silicide or aluminide among them. They were listed beforehand, but the model was then changed after runs on closely related cycles, and a few weren't calculated. In rev-vdW-DF2 it grew the metal in 13 of 15 that did (7 if every adsorbate crowds every other, and 4 in RPBE), though two of those were only a Cu precursor's own decomposition. The count stayed at 13 until more of nitrogen's steps were added, which made it 14, but that came after these results had been seen, so the gain is no test. It grew the metal in just 2 of 12 more that had been set aside as poorer tests. It grew a conducting nitride in 2 of 10 that did, and only from 450 °C. Of 28 that gave an oxide, another nitride or nothing, it wrongly grew the conductor in 11 (4 with that crowding), and nothing in 14. With O₂ or O₃ as the only co-reactant, all 12 processes of Co, Cu, Ni and W really gave oxides, but it gave the metal in 7. It was off by a mean 122 K (23% of the absolute temperature; +89 K with its sign) in 11 lowest reported temperatures of growth, most of all on the nitrides, against 79 K for guessing their median. In 11 temperatures of decomposition, many only bounds and none on Cu or Ni, it was off by 264 K (51%; +264 K), or 135 K (26%; +84 K) with graphite, against 66 K. Those figures count as 650 °C the 2 that didn't grow below that, and the 7 that didn't decompose (1 with graphite)."], "members": [{"member": "Ru(C6H6)(chd)", "note": "No temperature can be given in r²SCAN+rVV10 and RPBE. Any metal from the precursor by itself grows at this compound face's rates, though it would soon cover the face, so such growth may be false. The precursor's carbon has no sink in the model's main runs, so any that stays shuts the face, and limits the growth by assumption. A lack of deposition by the precursor alone, or a window's upper end, is therefore no sign that it's stable. In the other limit, if its carbon can also become graphite with no barrier, which may be too easy, the precursor alone first goes on depositing at 475 °C in rev-vdW-DF2. Only bare C atoms and chains become graphite, so any other fragments can jam the face, and delay that by over 100 K.", "rev-vdW-DF2": 748.0, "optB88-vdW": 723.0}, {"member": "Ru(CO)5", "note": "Any metal from the precursor by itself grows at this compound face's rates, though it would soon cover the face, so such growth may be false. The precursor's carbon has no sink in the model's main runs, so any that stays shuts the face, and limits the growth by assumption. A lack of deposition by the precursor alone, or a window's upper end, is therefore no sign that it's stable. In the other limit, if its carbon can also become graphite with no barrier, which may be too easy, the precursor alone first goes on depositing at 425 °C in rev-vdW-DF2. Only bare C atoms and chains become graphite, so any other fragments can jam the face, and delay that by over 100 K.", "rev-vdW-DF2": 698.0, "r²SCAN+rVV10": 773.0, "optB88-vdW": 698.0, "RPBE": 798.0}, {"member": "Ru(EtCp)2", "note": "No temperature can be given in rev-vdW-DF2, r²SCAN+rVV10, optB88-vdW and RPBE. Its outcome depends on steps whose tops weren't found. The precursor's carbon has no sink in the model's main runs, so any that stays shuts the face, and limits the growth by assumption. A lack of deposition by the precursor alone, or a window's upper end, is therefore no sign that it's stable. In the other limit, if its carbon can also become graphite with no barrier, which may be too easy, the precursor alone still stops up to 650 °C in rev-vdW-DF2. Other residues, or fragments that don't reach bare C, can still shut the face, so that is no sign of stability either."}, {"member": "Ru(Me-amd)2(CO)2", "note": "No temperature can be given in RPBE. Its outcome depends on steps whose tops weren't found. Any metal from the precursor by itself grows at this compound face's rates, though it would soon cover the face, so such growth may be false. As the precursor lands, a ligand already lets go of much of its hold on the metal, so its binding includes that, and its first barriers aren't those of the whole molecule. Whether a search finds such a form is partly chance, and can make similar precursors' binding differ by over 2 eV. The precursor's carbon has no sink in the model's main runs, so any that stays shuts the face, and limits the growth by assumption. A lack of deposition by the precursor alone, or a window's upper end, is therefore no sign that it's stable. In the other limit, if its carbon can also become graphite with no barrier, which may be too easy, the precursor alone first goes on depositing at 400 °C in rev-vdW-DF2. Only bare C atoms and chains become graphite, so any other fragments can jam the face, and delay that by over 100 K.", "rev-vdW-DF2": 673.0, "r²SCAN+rVV10": 723.0, "optB88-vdW": 698.0}, {"member": "Ru(acac)2(CO)2", "note": "No temperature can be given in rev-vdW-DF2, r²SCAN+rVV10 and optB88-vdW. As the precursor lands, a ligand already lets go of much of its hold on the metal, so its binding includes that, and its first barriers aren't those of the whole molecule. Whether a search finds such a form is partly chance, and can make similar precursors' binding differ by over 2 eV. The precursor's carbon has no sink in the model's main runs, so any that stays shuts the face, and limits the growth by assumption. A lack of deposition by the precursor alone, or a window's upper end, is therefore no sign that it's stable. In the other limit, if its carbon can also become graphite with no barrier, which may be too easy, the precursor alone still stops up to 650 °C in rev-vdW-DF2. Other residues, or fragments that don't reach bare C, can still shut the face, so that is no sign of stability either. Near or below the simulated amounts of O*, DFT's layers rebuild the face or react, so their saturation is unsure, and a real face may go on reacting.", "RPBE": 898.0}, {"member": "Ru(acac)3", "note": "No temperature can be given in rev-vdW-DF2, r²SCAN+rVV10, optB88-vdW and RPBE. With shared crowding, 923 K. The precursor's carbon has no sink in the model's main runs, so any that stays shuts the face, and limits the growth by assumption. A lack of deposition by the precursor alone, or a window's upper end, is therefore no sign that it's stable. In the other limit, if its carbon can also become graphite with no barrier, which may be too easy, the precursor alone still stops up to 650 °C in rev-vdW-DF2. Other residues, or fragments that don't reach bare C, can still shut the face, so that is no sign of stability either. Near or below the simulated amounts of O*, DFT's layers rebuild the face or react, so their saturation is unsure, and a real face may go on reacting."}, {"member": "Ru(chd)(CO)3", "note": "No temperature can be given in RPBE. Any metal from the precursor by itself grows at this compound face's rates, though it would soon cover the face, so such growth may be false. The precursor's carbon has no sink in the model's main runs, so any that stays shuts the face, and limits the growth by assumption. A lack of deposition by the precursor alone, or a window's upper end, is therefore no sign that it's stable. In the other limit, if its carbon can also become graphite with no barrier, which may be too easy, the precursor alone first goes on depositing at 425 °C in rev-vdW-DF2. Only bare C atoms and chains become graphite, so any other fragments can jam the face, and delay that by over 100 K.", "rev-vdW-DF2": 698.0, "r²SCAN+rVV10": 773.0, "optB88-vdW": 698.0}, {"member": "Ru(dmbd)(CO)3", "note": "No temperature can be given in RPBE. Any metal from the precursor by itself grows at this compound face's rates, though it would soon cover the face, so such growth may be false. The precursor's carbon has no sink in the model's main runs, so any that stays shuts the face, and limits the growth by assumption. A lack of deposition by the precursor alone, or a window's upper end, is therefore no sign that it's stable. In the other limit, if its carbon can also become graphite with no barrier, which may be too easy, the precursor alone first goes on depositing at 425 °C in rev-vdW-DF2. Only bare C atoms and chains become graphite, so any other fragments can jam the face, and delay that by over 100 K.", "rev-vdW-DF2": 698.0, "r²SCAN+rVV10": 773.0, "optB88-vdW": 698.0}, {"member": "Ru(tmm)(CO)3", "note": "With shared crowding, 698 K. Any metal from the precursor by itself grows at this compound face's rates, though it would soon cover the face, so such growth may be false. The precursor's carbon has no sink in the model's main runs, so any that stays shuts the face, and limits the growth by assumption. A lack of deposition by the precursor alone, or a window's upper end, is therefore no sign that it's stable. In the other limit, if its carbon can also become graphite with no barrier, which may be too easy, the precursor alone first goes on depositing at 400 °C in rev-vdW-DF2. Only bare C atoms and chains become graphite, so any other fragments can jam the face, and delay that by over 100 K.", "rev-vdW-DF2": 673.0, "r²SCAN+rVV10": 698.0, "optB88-vdW": 698.0, "RPBE": 823.0}, {"member": "Ru3(CO)12", "note": "Any metal from the precursor by itself grows at this compound face's rates, though it would soon cover the face, so such growth may be false. The precursor's carbon has no sink in the model's main runs, so any that stays shuts the face, and limits the growth by assumption. A lack of deposition by the precursor alone, or a window's upper end, is therefore no sign that it's stable. In the other limit, if its carbon can also become graphite with no barrier, which may be too easy, the precursor alone first goes on depositing at 425 °C in rev-vdW-DF2. Only bare C atoms and chains become graphite, so any other fragments can jam the face, and delay that by over 100 K.", "rev-vdW-DF2": 698.0, "r²SCAN+rVV10": 773.0, "optB88-vdW": 698.0, "RPBE": 798.0}, {"member": "RuCp2", "note": "No temperature can be given in RPBE. The precursor's carbon has no sink in the model's main runs, so any that stays shuts the face, and limits the growth by assumption. A lack of deposition by the precursor alone, or a window's upper end, is therefore no sign that it's stable. In the other limit, if its carbon can also become graphite with no barrier, which may be too easy, the precursor alone first goes on depositing at 525 °C in rev-vdW-DF2. Only bare C atoms and chains become graphite, so any other fragments can jam the face, and delay that by over 100 K.", "rev-vdW-DF2": 798.0, "r²SCAN+rVV10": 848.0, "optB88-vdW": 748.0}, {"member": "[RuCl2(CO)3]2", "note": "Any metal from the precursor by itself grows at this compound face's rates, though it would soon cover the face, so such growth may be false. The precursor's carbon has no sink in the model's main runs, so any that stays shuts the face, and limits the growth by assumption. A lack of deposition by the precursor alone, or a window's upper end, is therefore no sign that it's stable. In the other limit, if its carbon can also become graphite with no barrier, which may be too easy, the precursor alone first goes on depositing at 475 °C in rev-vdW-DF2. Only bare C atoms and chains become graphite, so any other fragments can jam the face, and delay that by over 100 K.", "rev-vdW-DF2": 748.0, "r²SCAN+rVV10": 798.0, "optB88-vdW": 798.0, "RPBE": 848.0}], "agreement": {"all methods but RPBE": {"on_each_member's_sign": {"agree": 9, "disagree": 0}, "on_each_pair's_order": {"agree": 8, "disagree": 1, "too_close_to_tell": 27}}, "all methods": {"on_each_member's_sign": {"agree": 9, "disagree": 0}, "on_each_pair's_order": {"agree": 7, "disagree": 1, "too_close_to_tell": 28}}, "optB88-vdW against rev-vdW-DF2": {"on_each_member's_sign": {"agree": 9, "disagree": 0}, "on_each_pair's_order": {"agree": 12, "disagree": 1, "too_close_to_tell": 23}, "mean_difference": 2.78, "mean_absolute_difference_as_percent_of_the_mean_size": 2.7, "mean_absolute_difference_in_changes_between_members_as_percent_of_their_mean_size": 72.7}, "r²SCAN+rVV10 against rev-vdW-DF2": {"on_each_member's_sign": {"agree": 8, "disagree": 0}, "on_each_pair's_order": {"agree": 9, "disagree": 0, "too_close_to_tell": 19}, "mean_difference": 59.4, "mean_absolute_difference_as_percent_of_the_mean_size": 8.4, "mean_absolute_difference_in_changes_between_members_as_percent_of_their_mean_size": 46.0}, "RPBE against rev-vdW-DF2": {"on_each_member's_sign": {"agree": 4, "disagree": 0}, "on_each_pair's_order": {"agree": 2, "disagree": 0, "too_close_to_tell": 4}, "mean_difference": 112.0, "mean_absolute_difference_as_percent_of_the_mean_size": 16.0, "mean_absolute_difference_in_changes_between_members_as_percent_of_their_mean_size": 66.7}}}, {"quantity": "the width of the film's window of self-limited growth up to 400 °C, in K (25 for each temperature in it)", "methods_and_checks": ["Our own mean-field simulations of thermal ALD on one face of the film, every 25 °C from 50 to 650 °C, with rate constants from plane-wave DFT: rev-vdW-DF2's structures and vibrations, and each functional's single points. Doses are 10 Pa of the precursor for 2 s and 100 Pa of each co-reactant for 10 s. optB88-vdW is close kin to rev-vdW-DF2, and RPBE has no dispersion, which can give a molecule a false barrier to landing. The model has only the film's own surface and buries free carbon only where a quantity says so, so it can miss the decomposition that ends a real window. It assumes that by-products never return, so that an uphill cycle can run, that a dose of Si or B limits itself, and that just one layer of a compound film can react in a cycle, and mixes freely. It also assumes that H and a co-reactant's own species don't crowd the precursor's, though in DFT's layers they do. Many windows rest on that, so a note gives rev-vdW-DF2's value with shared crowding where it differs. Each cycle has its own list of steps, whose choice can change a carbon-bearing precursor's growth hundreds of times, and decide whether there is any. A full layer can jam, since a step's products need their whole size in it, which can give a false lack of growth. Growth can be very sensitive to those sizes: making one residue 7% smaller cut one cycle's a hundredfold, and giving fragments that differ only in H their own sizes, in place of one, moved some onsets by over 200 K, in several functionals alike. Growth counts as the film's where it's near its composition, the precursor doesn't go on depositing with its residues, and no one foreign solid stays favoured, with over one atom a nm² of its foreign elements on the face, through all the doses (in unlimited growth, the precursor's) of the last cycle, or of most of the last ones where they swing. One usually is after some dose, so a real film may be impure. Growth doesn't count as self-limited where a longer dose of the precursor, or of a co-reactant with Al or Zn, was found to raise the deposit steeply, to several layers. All four functionals put every checked deposition from a halide, a carbonyl or RuO4 too far uphill, by about half of its enthalpy's mean size, so a lack of growth, or etching, may be false even where they agree. This model missed our pass mark against published processes (70% of each outcome right, and temperatures within 50 K, better than guessing their median and 75% in order). So did an earlier version, whose cases guided its changes. It ran at its own doses, on flat faces, and is fitted to no case, but wasn't built blind to any. Growth counted, self-limited or not, at any temperature that the paper tried, unless one foreign solid stayed favoured. The figures are rev-vdW-DF2's. Its new cases are too few for a pass. Of 6 processes that grew the metal, it grew it in 3, but all of those are just old cases with one more dose. In 6 that grew an oxide or a nitride, it grew no metal, but nothing else either. For 7 precursors, its temperatures of decomposition were a mean 219 K from the published ones (42% of the absolute temperature; +162 K with its sign), or 120 K (23%; +40 K) if their carbon can become graphite, against 85 K for guessing their median. Many of the published ones are only upper bounds, and one is disputed. On the old cases, which are no test of the changes, it grew the metal in 19 of the 24 that did (RPBE in 4, and rev-vdW-DF2 in 2 if every adsorbate crowds every other), and wrongly in 3 of the 11 that didn't. It was off by 78 K (16%; +58 K) in 18 lowest reported temperatures of growth, against 47 K for guessing, and by 267 K (50%; +255 K) in 8 of decomposition, or 126 K (24%; +37 K) with graphite, against 86 K. Temperatures outside 50 to 650 °C count as those ends, and without graphite 9 of the 15 precursors didn't decompose below 650 °C. Most of the processes that grew the metal burn the ligands of Ru, Rh or Ir, and none confirms the model's growth from a chloride, or of a silicide or an aluminide. The model also missed our pass mark on published processes for Co, Cu, Ni, Pt, W and four nitrides, with no silicide or aluminide among them. They were listed beforehand, but the model was then changed after runs on closely related cycles, and a few weren't calculated. In rev-vdW-DF2 it grew the metal in 13 of 15 that did (7 if every adsorbate crowds every other, and 4 in RPBE), though two of those were only a Cu precursor's own decomposition. The count stayed at 13 until more of nitrogen's steps were added, which made it 14, but that came after these results had been seen, so the gain is no test. It grew the metal in just 2 of 12 more that had been set aside as poorer tests. It grew a conducting nitride in 2 of 10 that did, and only from 450 °C. Of 28 that gave an oxide, another nitride or nothing, it wrongly grew the conductor in 11 (4 with that crowding), and nothing in 14. With O₂ or O₃ as the only co-reactant, all 12 processes of Co, Cu, Ni and W really gave oxides, but it gave the metal in 7. It was off by a mean 122 K (23% of the absolute temperature; +89 K with its sign) in 11 lowest reported temperatures of growth, most of all on the nitrides, against 79 K for guessing their median. In 11 temperatures of decomposition, many only bounds and none on Cu or Ni, it was off by 264 K (51%; +264 K), or 135 K (26%; +84 K) with graphite, against 66 K. Those figures count as 650 °C the 2 that didn't grow below that, and the 7 that didn't decompose (1 with graphite)."], "members": [{"member": "Ru(C6H6)(chd)", "note": "Any metal from the precursor by itself grows at this compound face's rates, though it would soon cover the face, so such growth may be false. The precursor's carbon has no sink in the model's main runs, so any that stays shuts the face, and limits the growth by assumption. A lack of deposition by the precursor alone, or a window's upper end, is therefore no sign that it's stable. In the other limit, if its carbon can also become graphite with no barrier, which may be too easy, the precursor alone first goes on depositing at 475 °C in rev-vdW-DF2. Only bare C atoms and chains become graphite, so any other fragments can jam the face, and delay that by over 100 K.", "rev-vdW-DF2": 0.0, "r²SCAN+rVV10": 0.0, "optB88-vdW": 0.0, "RPBE": 0.0}, {"member": "Ru(CO)5", "note": "Any metal from the precursor by itself grows at this compound face's rates, though it would soon cover the face, so such growth may be false. The precursor's carbon has no sink in the model's main runs, so any that stays shuts the face, and limits the growth by assumption. A lack of deposition by the precursor alone, or a window's upper end, is therefore no sign that it's stable. In the other limit, if its carbon can also become graphite with no barrier, which may be too easy, the precursor alone first goes on depositing at 425 °C in rev-vdW-DF2. Only bare C atoms and chains become graphite, so any other fragments can jam the face, and delay that by over 100 K.", "rev-vdW-DF2": 0.0, "r²SCAN+rVV10": 0.0, "optB88-vdW": 0.0, "RPBE": 0.0}, {"member": "Ru(EtCp)2", "note": "Its outcome depends on steps whose tops weren't found. The precursor's carbon has no sink in the model's main runs, so any that stays shuts the face, and limits the growth by assumption. A lack of deposition by the precursor alone, or a window's upper end, is therefore no sign that it's stable. In the other limit, if its carbon can also become graphite with no barrier, which may be too easy, the precursor alone still stops up to 650 °C in rev-vdW-DF2. Other residues, or fragments that don't reach bare C, can still shut the face, so that is no sign of stability either.", "rev-vdW-DF2": 0.0, "r²SCAN+rVV10": 0.0, "optB88-vdW": 0.0, "RPBE": 0.0}, {"member": "Ru(Me-amd)2(CO)2", "note": "Its outcome depends on steps whose tops weren't found. Any metal from the precursor by itself grows at this compound face's rates, though it would soon cover the face, so such growth may be false. As the precursor lands, a ligand already lets go of much of its hold on the metal, so its binding includes that, and its first barriers aren't those of the whole molecule. Whether a search finds such a form is partly chance, and can make similar precursors' binding differ by over 2 eV. The precursor's carbon has no sink in the model's main runs, so any that stays shuts the face, and limits the growth by assumption. A lack of deposition by the precursor alone, or a window's upper end, is therefore no sign that it's stable. In the other limit, if its carbon can also become graphite with no barrier, which may be too easy, the precursor alone first goes on depositing at 400 °C in rev-vdW-DF2. Only bare C atoms and chains become graphite, so any other fragments can jam the face, and delay that by over 100 K.", "rev-vdW-DF2": 0.0, "r²SCAN+rVV10": 0.0, "optB88-vdW": 0.0, "RPBE": 0.0}, {"member": "Ru(acac)2(CO)2", "note": "As the precursor lands, a ligand already lets go of much of its hold on the metal, so its binding includes that, and its first barriers aren't those of the whole molecule. Whether a search finds such a form is partly chance, and can make similar precursors' binding differ by over 2 eV. The precursor's carbon has no sink in the model's main runs, so any that stays shuts the face, and limits the growth by assumption. A lack of deposition by the precursor alone, or a window's upper end, is therefore no sign that it's stable. In the other limit, if its carbon can also become graphite with no barrier, which may be too easy, the precursor alone still stops up to 650 °C in rev-vdW-DF2. Other residues, or fragments that don't reach bare C, can still shut the face, so that is no sign of stability either. Near or below the simulated amounts of O*, DFT's layers rebuild the face or react, so their saturation is unsure, and a real face may go on reacting.", "rev-vdW-DF2": 0.0, "r²SCAN+rVV10": 0.0, "optB88-vdW": 0.0, "RPBE": 0.0}, {"member": "Ru(acac)3", "note": "The precursor's carbon has no sink in the model's main runs, so any that stays shuts the face, and limits the growth by assumption. A lack of deposition by the precursor alone, or a window's upper end, is therefore no sign that it's stable. In the other limit, if its carbon can also become graphite with no barrier, which may be too easy, the precursor alone still stops up to 650 °C in rev-vdW-DF2. Other residues, or fragments that don't reach bare C, can still shut the face, so that is no sign of stability either. Near or below the simulated amounts of O*, DFT's layers rebuild the face or react, so their saturation is unsure, and a real face may go on reacting.", "rev-vdW-DF2": 0.0, "r²SCAN+rVV10": 0.0, "optB88-vdW": 0.0, "RPBE": 0.0}, {"member": "Ru(chd)(CO)3", "note": "Any metal from the precursor by itself grows at this compound face's rates, though it would soon cover the face, so such growth may be false. The precursor's carbon has no sink in the model's main runs, so any that stays shuts the face, and limits the growth by assumption. A lack of deposition by the precursor alone, or a window's upper end, is therefore no sign that it's stable. In the other limit, if its carbon can also become graphite with no barrier, which may be too easy, the precursor alone first goes on depositing at 425 °C in rev-vdW-DF2. Only bare C atoms and chains become graphite, so any other fragments can jam the face, and delay that by over 100 K.", "rev-vdW-DF2": 0.0, "r²SCAN+rVV10": 0.0, "optB88-vdW": 0.0, "RPBE": 0.0}, {"member": "Ru(dmbd)(CO)3", "note": "Any metal from the precursor by itself grows at this compound face's rates, though it would soon cover the face, so such growth may be false. The precursor's carbon has no sink in the model's main runs, so any that stays shuts the face, and limits the growth by assumption. A lack of deposition by the precursor alone, or a window's upper end, is therefore no sign that it's stable. In the other limit, if its carbon can also become graphite with no barrier, which may be too easy, the precursor alone first goes on depositing at 425 °C in rev-vdW-DF2. Only bare C atoms and chains become graphite, so any other fragments can jam the face, and delay that by over 100 K.", "rev-vdW-DF2": 0.0, "r²SCAN+rVV10": 0.0, "optB88-vdW": 0.0, "RPBE": 0.0}, {"member": "Ru(tmm)(CO)3", "note": "Any metal from the precursor by itself grows at this compound face's rates, though it would soon cover the face, so such growth may be false. The precursor's carbon has no sink in the model's main runs, so any that stays shuts the face, and limits the growth by assumption. A lack of deposition by the precursor alone, or a window's upper end, is therefore no sign that it's stable. In the other limit, if its carbon can also become graphite with no barrier, which may be too easy, the precursor alone first goes on depositing at 400 °C in rev-vdW-DF2. Only bare C atoms and chains become graphite, so any other fragments can jam the face, and delay that by over 100 K.", "rev-vdW-DF2": 0.0, "r²SCAN+rVV10": 0.0, "optB88-vdW": 0.0, "RPBE": 0.0}, {"member": "Ru3(CO)12", "note": "Any metal from the precursor by itself grows at this compound face's rates, though it would soon cover the face, so such growth may be false. The precursor's carbon has no sink in the model's main runs, so any that stays shuts the face, and limits the growth by assumption. A lack of deposition by the precursor alone, or a window's upper end, is therefore no sign that it's stable. In the other limit, if its carbon can also become graphite with no barrier, which may be too easy, the precursor alone first goes on depositing at 425 °C in rev-vdW-DF2. Only bare C atoms and chains become graphite, so any other fragments can jam the face, and delay that by over 100 K.", "rev-vdW-DF2": 0.0, "r²SCAN+rVV10": 0.0, "optB88-vdW": 0.0, "RPBE": 0.0}, {"member": "RuCl4", "note": "With shared crowding, 0 K. At 300 °C rev-vdW-DF2 favours solid C after Al(CH3)3, by 1.00 eV an atom; and C after H2, by 0.83 eV an atom. The model keeps such atoms on top, for another dose to remove, so a real film may be less pure, or that solid. Any metal from the precursor by itself grows at this compound face's rates, though it would soon cover the face, so such growth may be false. RuCl3 (which is assumed to be as volatile as RuI3) leaves as fast as its vapour pressure in the model allows at 400 to 600 °C in rev-vdW-DF2; 350 to 600 °C in r²SCAN+rVV10; 425 to 650 °C in optB88-vdW. That rate is an upper bound, and the pressure can be several powers of ten off, so any etching, onset or end of growth there is unsure. Each functional takes free RuCl4 at its own lowest spin, with 0 unpaired electrons in rev-vdW-DF2, but 4 in r²SCAN+rVV10. On the face they all began from rev-vdW-DF2's spin, so one that favours another may bind it too weakly, by up to several tenths of an eV. In rev-vdW-DF2 at 325 to 400 °C a dose converts or removes nearly all of the main solid in the one layer within reach, so with a deeper reach it might go on.", "r²SCAN+rVV10": 0.0, "optB88-vdW": 0.0, "RPBE": 0.0}, {"member": "RuCp2", "note": "The precursor's carbon has no sink in the model's main runs, so any that stays shuts the face, and limits the growth by assumption. A lack of deposition by the precursor alone, or a window's upper end, is therefore no sign that it's stable. In the other limit, if its carbon can also become graphite with no barrier, which may be too easy, the precursor alone first goes on depositing at 525 °C in rev-vdW-DF2. Only bare C atoms and chains become graphite, so any other fragments can jam the face, and delay that by over 100 K.", "rev-vdW-DF2": 0.0, "r²SCAN+rVV10": 0.0, "optB88-vdW": 0.0, "RPBE": 0.0}, {"member": "RuF5", "note": "With shared crowding, 0 K. At 300 °C rev-vdW-DF2 favours solid AlF3 after RuF5, by 1.85 eV an atom; and C after Al(CH3)3, by 1.00 eV an atom; and C after H2, by 0.83 eV an atom. The model keeps such atoms on top, for another dose to remove, so a real film may be less pure, or that solid. AlF or AlF3 or RuF4 (which is assumed to be as volatile as RhF4) leaves as fast as its vapour pressure in the model allows at 375 to 475 °C in rev-vdW-DF2; 150 to 175, 225 and 475 to 650 °C in r²SCAN+rVV10; 150 to 200 and 400 to 550 °C in optB88-vdW. That rate is an upper bound, and the pressure can be several powers of ten off, so any etching, onset or end of growth there is unsure. In rev-vdW-DF2 at 300 °C more of the metal goes into Ru2Al3 than into RuAl. It counts as the film because the whole deposit is within 9 at.% of its composition. At 400 °C in rev-vdW-DF2; 400 °C in optB88-vdW the cycles don't settle, but swing, and their mean is given. Such swings need the model's uniform layer, and may not be real. In rev-vdW-DF2 at 300 to 400 °C a dose converts or removes nearly all of the main solid in the one layer within reach, so with a deeper reach it might go on. Near or below the simulated amounts of F*, DFT's layers rebuild the face or react, so their saturation is unsure, and a real face may go on reacting.", "r²SCAN+rVV10": 0.0, "RPBE": 0.0}, {"member": "RuH2(PF3)4", "note": "Any metal from the precursor by itself grows at this compound face's rates, though it would soon cover the face, so such growth may be false. AlF3 leaves as fast as its vapour pressure in the model allows at 425 °C in optB88-vdW. That rate is an upper bound, and the pressure can be several powers of ten off, so any etching, onset or end of growth there is unsure.", "rev-vdW-DF2": 0.0, "r²SCAN+rVV10": 0.0, "optB88-vdW": 0.0, "RPBE": 0.0}, {"member": "RuO4", "note": "RuO3 leaves as fast as its vapour pressure in the model allows at 425 to 475 °C in rev-vdW-DF2. That rate is an upper bound, and the pressure can be several powers of ten off, so any etching, onset or end of growth there is unsure. Near or below the simulated amounts of O*, DFT's layers rebuild the face or react, so their saturation is unsure, and a real face may go on reacting.", "rev-vdW-DF2": 0.0, "r²SCAN+rVV10": 0.0, "optB88-vdW": 0.0, "RPBE": 0.0}, {"member": "[RuCl2(CO)3]2", "note": "Any metal from the precursor by itself grows at this compound face's rates, though it would soon cover the face, so such growth may be false. The precursor's carbon has no sink in the model's main runs, so any that stays shuts the face, and limits the growth by assumption. A lack of deposition by the precursor alone, or a window's upper end, is therefore no sign that it's stable. In the other limit, if its carbon can also become graphite with no barrier, which may be too easy, the precursor alone first goes on depositing at 475 °C in rev-vdW-DF2. Only bare C atoms and chains become graphite, so any other fragments can jam the face, and delay that by over 100 K. In rev-vdW-DF2 at 350 to 375 °C a dose converts or removes nearly all of the main solid in the one layer within reach, so with a deeper reach it might go on.", "rev-vdW-DF2": 0.0, "r²SCAN+rVV10": 0.0, "optB88-vdW": 0.0, "RPBE": 0.0}]}]}